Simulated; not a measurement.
{"formula": "Y2Ni3AgSi4", "space_group": "P-4m2", "property": "orbital make-up of the electronic states", "method": {"name": "r²SCAN, with Löwdin's projections of the states", "program": "our DFT code", "known_error": "In our tests on 61 crystals, our DFT code and VASP agreed within 0.05 eV on a centre and 1 point on a share nine times in ten, but another choice of orbitals often changes a share by 10 to 60% of itself, and typically moves a centre by 0.1 eV, or by 0.3 for an early metal's d and 0.7 for a metal's p."}, "notes": ["Our DFT code projects the states on free atoms' orbitals, made orthogonal by Löwdin's method, and our own script averages over energy, so counts and shares are approximate.", "A shell's centre is the mean energy of the middle 80% of its filled states, over all its element's atoms, and its marks are the means around their 10% and 90% points. Its count includes its share of the bonds, so a formally empty shell has one too.", "Energies are from the Fermi level, and states are counted down to −12 eV, or −17 for Y 4d and Si 3p. A shell may have gaps between its marks, so its centre is a mean and needn't be a level. Weight in a distant band can pull a mark far out, and the centre too.", "Densities of states are of both spins, and are converged to about 5%, except beside narrow peaks and in dips. Those at the Fermi level are averaged over about 0.1 eV, so beside a steep edge they take in its tail.", "The rest of the states lies in shells that aren't named, such as most elements' outer s, or in no orbital, as between the atoms. Most metals' empty p shells aren't projected on, so their neighbours' counts and shares take in part of that weight.", "The d shell of Y is wide enough to take in part of the neighbours' states, so its weight in the filled states and at the Fermi level can be too high."], "structure": {"cell": {"a": 3.999, "c": 9.692}, "sites": [["Y", "2g", 0, 0.5, 0.2602], ["Ni", "1a", 0, 0, 0], ["Ni", "2g", 0, 0.5, 0.6175], ["Ag", "1b", 0.5, 0.5, 0], ["Si", "1c", 0.5, 0.5, 0.5], ["Si", "1d", 0, 0, 0.5], ["Si", "2g", 0, 0.5, 0.8518]], "relaxed_in": "r²SCAN", "starting_structure": "a guess, made by putting other elements into a known structure and scaling its cell"}, "values": {"filled_shells": {"Y 4d": {"electrons_per_atom": 2.3, "centre_eV": -2.84, "lower_mark_eV": -8.0, "upper_mark_eV": -0.4}, "Ni 3d": {"electrons_per_atom": 8.9, "centre_eV": -2.39, "lower_mark_eV": -4.0, "upper_mark_eV": -1.0}, "Ag 4d": {"electrons_per_atom": 9.7, "centre_eV": -6.03, "lower_mark_eV": -7.0, "upper_mark_eV": -4.1}, "Si 3p": {"electrons_per_atom": 3.1, "centre_eV": -3.58, "lower_mark_eV": -7.0, "upper_mark_eV": -0.8}}, "states_at_the_fermi_level_per_eV_per_atom": 0.37, "mean_states_per_eV_per_atom_in_ranges_from_the_fermi_level": {"−1.5 to 0 eV": 0.67, "−0.3 to 0 eV": 0.45, "0 to 0.3 eV": 0.33, "0 to 1.5 eV": 0.31}, "shares_at_the_fermi_level_percent": {"Ni 3d": 31, "Si 3p": 29, "Y 4d": 26, "Ag 4d": 3, "the rest": 11}, "states_at_the_fermi_level_per_eV_per_atom_of_its_element": {"Y 4d": 0.49, "Ni 3d": 0.39, "Ag 4d": 0.093, "Si 3p": 0.27}}, "ground_state": {"method": "r²SCAN", "program": "our DFT code", "energy_above_hull_meV_per_atom": 59, "magnetic_order": "none"}, "notes_on_the_results": {"notes": ["Within 1.5 eV of the Fermi level the density of states, per eV and atom and averaged over about 0.1 eV, is highest (0.98) at the lower end of that range. Within 1.5 eV of the Fermi level it is lowest (0.23) at the upper end of that range."]}, "run_times": {"this_property": ["Our DFT code, r²SCAN single point with density of states (10 atoms, 324 k-points, 2,023-point k-mesh for the density of states): 23 s on 16 vCPUs (AMD EPYC)."]}}